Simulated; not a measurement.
{"formula": "Cm5Ru2O12", "space_group": "C2/m", "property": "orbital make-up of the electronic states", "method": {"name": "r²SCAN, with Löwdin's projections of the states", "program": "our DFT code", "known_error": "In our tests on 61 crystals, our DFT code and VASP agreed within 0.05 eV on a centre and 1 point on a share nine times in ten, but another choice of orbitals often changes a share by 10 to 60% of itself, and typically moves a centre by 0.1 eV, or by 0.3 for an early metal's d and 0.7 for a metal's p."}, "notes": ["Our DFT code projects the states on free atoms' orbitals, made orthogonal by Löwdin's method, and our own script averages over energy, so counts and shares are approximate.", "A shell's centre is the mean energy of the middle 80% of its filled states, over all its element's atoms, and its marks are the means around their 10% and 90% points. Its count includes its share of the bonds, so a formally empty shell has one too.", "What a shell has below the lowest energy that is counted, as in the 2s bands of N, O and F, is left out, so its count can be short.", "Energies are from the valence-band top, and states are counted down to −12 eV. A shell may have gaps between its marks, so its centre is a mean and needn't be a level. Weight in a distant band can pull a mark far out, and the centre too.", "In reality the 5f states of Cm are much changed by spin–orbit coupling and by correlation, which are left out, so their figures are only a rough guide.", "The shares of the highest filled and the lowest empty state are means over any states that are degenerate with them. Those within 0.3 eV can differ, since a flatter band nearby can outweigh that state.", "The rest of the states lies in shells that aren't named, such as most elements' outer s, or in no orbital, as between the atoms. Most metals' empty p shells aren't projected on, so their neighbours' counts and shares take in part of that weight.", "The d shell of Cm is wide enough to take in part of the neighbours' states, so its weight in the filled states can be too high.", "The remaining notes are on the crystal's structure and ground state.", "Nearly all the compounds of Cm from which the hull is built are copies of like elements' compounds, so a missing competing phase is likelier than usual.", "The ground state's band edges weren't searched for again with spin–orbit coupling, so its gap with that may be too wide. The ground state's two gaps alone don't show whether spin–orbit coupling has inverted the bands.", "With spin–orbit coupling a gap in r²SCAN is usually too narrow, unless the bands are inverted, so it needn't be nearer the real one than the gap without.", "The magnetic orders were compared without spin–orbit coupling, which is strong on Ru, and can change which is lowest.", "r²SCAN can choose the wrong magnetic order, or give one to a crystal that really has none."], "caution": "The crystal's structure or ground state is in some doubt; see the notes after the results.", "structure": {"cell": {"a": 12.641, "b": 5.897, "c": 7.537, "beta": 107.41}, "sites": [["Cm", "2a", 0, 0, 0], ["Cm", "4i", 0.3061, 0, 0.1429], ["Cm", "4i", 0.3091, 0, 0.6671], ["Ru", "4h", 0, 0.2357, 0.5], ["O", "4i", 0.0005, 0, 0.6877], ["O", "4i", 0.5, 0, 0.3246], ["O", "8j", 0.1547, 0.2513, 0.0769], ["O", "8j", 0.1606, 0.2546, 0.58]], "relaxed_in": "r²SCAN", "starting_structure": "a guess, made by putting other elements into another crystal's structure, with its cell estimated from like compounds, by learned potentials and a fit to DFT's volumes"}, "values": {"filled_shells": {"Cm 6d": {"electrons_per_atom": 1.2, "centre_eV": -3.56, "lower_mark_eV": -5.7, "upper_mark_eV": -1.5}, "Cm 5f": {"electrons_per_atom": 7.1, "centre_eV": -1.25, "lower_mark_eV": -2.7, "upper_mark_eV": -0.6}, "Ru 4d": {"electrons_per_atom": 5.8, "centre_eV": -4.0, "lower_mark_eV": -6.5, "upper_mark_eV": -0.6}, "O 2p": {"electrons_per_atom": 4.8, "centre_eV": -3.39, "lower_mark_eV": -5.8, "upper_mark_eV": -1.2}}, "shares_within_0.3_eV_of_the_valence_band_top_percent": {"Cm 5f": 42, "O 2p": 35, "Ru 4d": 19, "Cm 6d": 2, "the rest": 2}, "shares_within_0.3_eV_of_the_conduction_band_bottom_percent": {"Ru 4d": 64, "O 2p": 26, "Cm 5f": 4, "Cm 6d": 3, "the rest": 2}, "shares_of_the_highest_filled_state_percent": {"Cm 5f": 56, "O 2p": 39, "Cm 6d": 2, "Ru 4d": 1, "the rest": 2}, "shares_of_the_lowest_empty_state_percent": {"Ru 4d": 57, "O 2p": 28, "Cm 5f": 11, "Cm 6d": 3, "the rest": 2}}, "ground_state": {"method": "r²SCAN", "program": "our DFT code", "energy_above_hull_meV_per_atom": 0, "magnetic_order": "antiferromagnetic"}, "notes_on_the_results": {"notes": ["The remaining notes are on the crystal's structure and ground state.", "Without a U, the gap in r²SCAN of a compound with moments on an open d shell can be several times too narrow."]}, "run_times": {"this_property": ["Our DFT code, r²SCAN single point with density of states (38 atoms, 6×6×6 k-mesh, 11×11×11 k-mesh for the density of states, spin-polarised): 70 min on 16 vCPUs (Intel Xeon)."]}}